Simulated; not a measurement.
{"series": "Competing phases: perovskite BaTiO₃ with 2 Ca for Ba in 8 formula units, made neutral, with its cations in a quasi-random order, stress-free", "what_changes": "what makes it neutral", "about": "These values are gathered from the members' own records, and the series may have further members that aren't given here. A pair of members is compared in the methods that have both. The methods disagree on it if two put it in opposite orders, each by more than any stated margin, and it's otherwise too close to tell if one is within that margin. Signs are counted likewise. A percentage is null where the mean size is within the margin. Agreement between methods doesn't show that they're right.", "quantities": [{"quantity": "its energy over the compounds into which it could split, in meV per formula unit", "methods_and_checks": ["DFT in VASP at 0 K, in small ordered cells, from structures that the learned potential PET-MAD proposed. Each functional has its own relaxations, but for HSE06, which is on the r²SCAN+rVV10 structures. For such cells it has no check against measurements. A doped cell is one arrangement in one shape of cell, either of which can decide the sign of a change."], "members": [{"member": "2 Hf for Ti", "note": "As the cell repeats, its added Ca and Hf atoms form endless rows of sites under 4 Å apart.", "r²SCAN+rVV10": 114.9, "PBEsol": 115.0, "LDA": 143.4, "HSE06": 85.3}, {"member": "2 Zr for Ti", "note": "As the cell repeats, its added Ca and Zr atoms form endless rows of sites under 4 Å apart.", "r²SCAN+rVV10": 120.5, "PBEsol": 117.8, "LDA": 148.3, "HSE06": 84.3}], "agreement": {"margin": 1.5, "all methods": {"on_each_member's_sign": {"agree": 2, "disagree": 0}, "on_each_pair's_order": {"agree": 0, "disagree": 0, "too_close_to_tell": 1}}, "PBEsol against r²SCAN+rVV10": {"on_each_member's_sign": {"agree": 2, "disagree": 0}, "on_each_pair's_order": {"agree": 1, "disagree": 0}, "mean_difference": -1.3, "mean_absolute_difference_as_percent_of_the_mean_size": 1.2, "mean_absolute_difference_in_changes_between_members_as_percent_of_their_mean_size": 50.0}, "LDA against r²SCAN+rVV10": {"on_each_member's_sign": {"agree": 2, "disagree": 0}, "on_each_pair's_order": {"agree": 1, "disagree": 0}, "mean_difference": 28.2, "mean_absolute_difference_as_percent_of_the_mean_size": 23.9, "mean_absolute_difference_in_changes_between_members_as_percent_of_their_mean_size": 12.5}, "HSE06 against r²SCAN+rVV10": {"on_each_member's_sign": {"agree": 2, "disagree": 0}, "on_each_pair's_order": {"agree": 0, "disagree": 0, "too_close_to_tell": 1}, "mean_difference": -32.9, "mean_absolute_difference_as_percent_of_the_mean_size": 28.0, "mean_absolute_difference_in_changes_between_members_as_percent_of_their_mean_size": 117.9}}}]}